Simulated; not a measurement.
{"material": "R-3m GeSb₂Te₄(0001) on Fm-3m Mg₂Sn(111)", "family": "junctions of semiconductors and insulators", "design": {"substrate": "Mg2Sn", "film": "GeSb2Te4", "fit": 1}, "method": "One abrupt interface between two stoichiometric slabs in vacuum, at 0 K, with the film strained to the substrate. Indices are on the axes of each space group's standard setting. Each crystal was relaxed beforehand in r²SCAN+rVV10 in VASP. The learned potential PET-MAD ranked its faces and endings, and with D3 chose the arrangement, and but for magnetic metals and some other magnets set the film's thinning and inner displacements and each slab's far face, which DFT holds as they are. r²SCAN+rVV10 in our DFT code (PAW, 480 eV, dipole correction) relaxed up to 6 Å on each side of the interface, and the same atoms of each slab alone, for up to three pairs of endings. The values are those of the pair with the highest work of separation less the cost of its two cuts, which is the potential's less what the bare slabs gain in DFT. Band edges are those of the unstrained bulk crystals in HSE06, plus any spin–orbit shift, lined up by the atoms' potentials in each slab's middle, and followed to the interface along any field there. The spin–orbit shifts of Mg₂Sn and GeSb₂Te₄ are HSE06's own, on that build. They're how far the whole zone's edges move, against the mean potential, when the coupling is turned on.", "check_against_measurements": {"summary": "The valence offsets were compared with published measurements on 103 pairs, whatever face was measured, and the conduction offsets on 40, many of them derived from measured gaps. They were 0.91 and 0.93 eV off (root mean square). Half of the valence offsets were within 0.38 eV, but 19 missed by over 1 eV, and the worst by 3.9 eV. Sorted afterwards, those with a face that is said to be made neutral by a partly filled plane, or with a warning of a field, did no better than predicting no change, and those with a gap of over 6 eV were about 1.2 eV off. The work and the dipole are unchecked. About a fifth of the library was added after this comparison: most of its magnets, ordered alloys and semimetals, every crystal of over 24 atoms, and those with Pr, Nd or a noble gas.", "properties": {"valence offset": {"bar": "missed, with a mean error in a change of 0.92 eV, against a bar of 0.35 and 1.76 for predicting no change", "least_change_taken_as_resolved": "0.95 eV"}, "conduction offset": {"bar": "missed, with a mean error in a change of 0.70 eV, against a bar of 0.35 and 1.42 for predicting no change", "least_change_taken_as_resolved": "0.95 eV"}}}, "known_limit": "Our DFT code often warns that a k-mesh, which is shifted off Γ, lacks the crystal's symmetry. For 107 bulk crystals with that warning, the HSE06 gaps were within 0.1 eV of VASP's. Its effect on the slabs is untested.", "warnings": ["GeSb₂Te₄ is a small ordered cell, which stands for a crystal whose mixed atoms are usually disordered. Its gap and band edges may differ from a random one's by a few tenths of an eV.", "Nothing tests how far the two crystals would react in time, or whether this interface could be grown. Other faces, endings or oxygen contents can give very different values."], "caution": "Some of these results are doubtful; see the notes after them.", "substrate": {"formula": "Mg2Sn", "space_group": "Fm-3m", "lattice_lengths_A": [6.737, 6.737, 6.737], "face": "(111)", "cells_in_the_ending": 1, "outer_planes_before_relaxing": "Mg, Sn at 1.0 Å, Mg at 1.9 Å", "on_the_relaxed_bare_face": "each element's outermost atom lies at a depth of 0.0 Å for Mg and 0.6 Å for Sn", "hse06_gap_eV": 0.03, "r2scan_rvv10_gap_without_spin_orbit_coupling_eV": 0.2, "spin_orbit_coupling_included": true, "bare_ionisation_energy_eV": 3.2, "bare_electron_affinity_eV": 3.17}, "film": {"formula": "GeSb2Te4", "space_group": "R-3m", "lattice_lengths_A": [4.26, 4.26, 41.25], "face": "(0001)", "cells_in_the_ending": 1, "outer_planes_before_relaxing": "Te, Sb at 1.7 Å", "on_the_relaxed_bare_face": "each element's outermost atom lies at a depth of 0.0 Å for Te, 1.8 Å for Sb and 5.5 Å for Ge", "note": "The lattice lengths are the unstrained crystal's, and the bare levels the strained film's.", "hse06_gap_eV": 0.12, "r2scan_rvv10_gap_without_spin_orbit_coupling_eV": 0.31, "spin_orbit_coupling_included": true, "bare_ionisation_energy_eV": 4.45, "bare_electron_affinity_eV": 4.32}, "fit": "4 cells of GeSb₂Te₄(0001) on 3 of Mg₂Sn(111), with [11-20] along [1-21], in 59.0 Å² and 110 atoms; the film is strained by −3.1% and −3.1% in the plane and +3.3% along its normal", "values": {"valence_offset_eV": null, "conduction_offset_eV": null, "work_of_separation_J_per_m2": 0.48, "shortest_distance_across_A": 2.97, "interface_dipole_eV": null, "alignment": null}, "standard_errors": {"valence_offset_eV": null, "conduction_offset_eV": null, "interface_dipole_eV": null}, "definitions": {"valence_offset_eV": "The film's valence edge less the substrate's.", "conduction_offset_eV": "The film's conduction edge less the substrate's.", "work_of_separation_J_per_m2": "The energy to part the interface into two relaxed slabs, with the film still strained.", "shortest_distance_across_A": "The shortest distance between an atom of the substrate and one of the film.", "interface_dipole_eV": "How far joining raises the film's levels against the substrate's, from where a common vacuum level puts them.", "standard_errors": "Rough allowances for tied endings, a field in a slab, charge in r²SCAN's bands or a semimetal's gap on the k-mesh. They aren't statistical, and leave out the method's own error."}, "search": ["the learned potential PET-MAD, with D3's dispersion, relaxed 32 placings, and has a work of separation of 0.61 J/m² for this one", "Mg₂Sn ends, before relaxing and in one cell of its face, in Mg, Sn at 1.0 Å, Mg at 1.9 Å", "GeSb₂Te₄ ends, before relaxing and in one cell of its face, in Te, Sb at 1.7 Å"], "other_endings": [], "bonding": "shortest distance across 2.97 Å (Te–Mg, the film's atom first); contacts within 1.17 times their covalent radii and 0.7 Å of both atoms' shortest: Te–Mg 5.1 per nm² at 2.97–2.98 Å", "structure": {"cell_A": [[0.0, 8.252, 0.0], [-7.146, -4.126, 0.0], [0.0, 0.0, 64.0]], "symbols": "Mg Sn Mg Mg Sn Mg Mg Sn Mg Mg Sn Mg Mg Sn Mg Mg Sn Mg Mg Sn Mg Mg Sn Mg Mg Sn Mg Mg Sn Mg Mg Sn Mg Mg Sn Mg Mg Sn Mg Mg Sn Mg Mg Sn Mg Mg Sn Mg Mg Sn Mg Mg Sn Mg Te Sb Te Ge Te Sb Te Te Sb Te Ge Te Sb Te Te Sb Te Ge Te Sb Te Te Sb Te Ge Te Sb Te Te Sb Te Ge Te Sb Te Te Sb Te Ge Te Sb Te Te Sb Te Ge Te Sb Te Te Sb Te Ge Te Sb Te", "substrate_atoms": 54, "positions_from_the_learned_potential_A": [[-4.76, -0.0, 7.43], [-2.38, 1.37, 8.08], [-4.76, 2.75, 9.17], [-2.38, 1.37, 11.05], [-4.76, 2.75, 12.06], [-4.76, 0.0, 13.03], [-4.76, 2.75, 14.98], [-4.76, 0.0, 15.95], [-2.38, 1.38, 16.92], [-4.76, 0.0, 18.87], [-2.38, 1.38, 19.84], [-4.76, 2.75, 20.81], [-2.38, 1.38, 22.76], [-4.76, 2.75, 23.73], [-4.76, -0.0, 24.76], [-4.76, 2.75, 26.71], [-4.75, -0.0, 27.65], [-2.37, 1.35, 28.66], [-7.14, 4.13, 7.43], [-4.76, 5.5, 8.08], [-7.14, -1.38, 9.17], [-4.76, 5.5, 11.05], [-7.15, -1.38, 12.06], [0.0, 0.0, 13.03], [-7.15, -1.38, 14.98], [0.0, 0.0, 15.95], [-4.76, -2.75, 16.92], [0.0, 0.0, 18.87], [-4.76, -2.75, 19.84], [-7.15, -1.38, 20.81], [-4.76, -2.75, 22.76], [-0.0, 2.75, 23.73], [-0.01, -0.0, 24.76], [-7.14, -1.37, 26.71], [-0.01, 8.25, 27.65], [-4.74, -2.73, 28.64], [-2.38, 4.13, 7.43], [-0.0, 5.5, 8.08], [-2.38, 6.87, 9.17], [-7.14, 1.37, 11.05], [-2.38, 6.88, 12.06], [-2.38, 4.13, 13.03], [-2.38, 6.88, 14.98], [-2.38, 4.13, 15.95], [-0.0, 5.5, 16.92], [-2.38, 4.13, 18.87], [0.0, 5.5, 19.84], [-2.38, 6.88, 20.81], [0.0, 5.5, 22.76], [-2.38, 6.88, 23.73], [-2.38, 4.13, 24.76], [-2.38, 6.88, 26.66], [-2.38, 4.14, 27.65], [-0.02, 5.51, 28.65], [-7.11, 2.79, 56.57], [-5.91, 0.73, 54.81], [-1.15, 4.86, 52.74], [-7.11, 2.79, 51.03], [-5.92, 0.73, 49.29], [-4.73, 2.79, 47.22], [-7.11, 2.79, 45.46], [-5.92, 0.73, 42.39], [-1.15, 4.85, 40.64], [-7.11, 2.79, 38.56], [-5.92, 0.73, 36.83], [-4.73, 2.79, 35.09], [-7.14, 2.7, 33.06], [-5.97, 0.76, 31.23], [-7.11, -1.33, 56.57], [-5.91, -3.4, 54.81], [-1.15, 0.73, 52.74], [-7.11, -1.33, 51.03], [-5.92, -3.39, 49.29], [-4.73, -1.33, 47.22], [-7.11, -1.33, 45.46], [-5.92, -3.39, 42.39], [-1.15, 0.73, 40.64], [-7.11, -1.33, 38.56], [-5.92, -3.4, 36.83], [-4.74, -1.37, 35.06], [-7.11, -1.34, 33.02], [-5.86, -3.38, 31.24], [-3.53, 4.86, 56.57], [-2.34, 2.79, 54.81], [-4.73, 2.8, 52.74], [-3.54, 4.85, 51.03], [-2.35, 2.79, 49.29], [-1.15, 4.86, 47.22], [-3.54, 4.86, 45.46], [-2.35, 2.79, 42.39], [-4.73, 2.79, 40.64], [-3.54, 4.86, 38.56], [-2.35, 2.79, 36.83], [-1.13, 4.87, 35.07], [-3.59, 4.91, 33.06], [-2.35, 2.73, 31.23], [-3.53, 0.73, 56.57], [-2.34, -1.33, 54.81], [-4.73, -1.33, 52.74], [-3.54, 0.73, 51.03], [-2.35, -1.33, 49.29], [-1.15, 0.73, 47.22], [-3.54, 0.73, 45.46], [-2.35, -1.33, 42.39], [-4.73, -1.33, 40.64], [-3.54, 0.73, 38.56], [-2.35, -1.33, 36.83], [-1.19, 0.75, 35.06], [-3.44, 0.75, 33.06], [-2.35, -1.34, 31.25]], "relaxed_positions_A": [[-4.76, -0.0, 7.43], [-2.38, 1.37, 8.08], [-4.76, 2.75, 9.17], [-2.38, 1.37, 11.05], [-4.76, 2.75, 12.06], [-4.76, 0.0, 13.03], [-4.76, 2.75, 14.98], [-4.76, 0.0, 15.95], [-2.38, 1.38, 16.92], [-4.76, 0.0, 18.87], [-2.38, 1.38, 19.84], [-4.76, 2.75, 20.81], [-2.38, 1.38, 22.76], [-4.76, 2.75, 23.73], [-4.76, -0.0, 24.74], [-4.76, 2.75, 26.68], [-4.73, -0.01, 27.68], [-2.36, 1.36, 28.55], [-7.14, 4.13, 7.43], [-4.76, 5.5, 8.08], [-7.14, -1.38, 9.17], [-4.76, 5.5, 11.05], [-7.15, -1.38, 12.06], [0.0, 0.0, 13.03], [-7.15, -1.38, 14.98], [0.0, 0.0, 15.95], [-4.76, -2.75, 16.92], [0.0, 0.0, 18.87], [-4.76, -2.75, 19.84], [-7.15, -1.38, 20.81], [-4.76, -2.75, 22.76], [0.0, 2.75, 23.73], [-0.0, -0.0, 24.74], [-7.14, -1.38, 26.69], [0.0, 8.24, 27.68], [-4.74, -2.74, 28.53], [-2.38, 4.13, 7.43], [-0.0, 5.5, 8.08], [-2.38, 6.87, 9.17], [-7.14, 1.37, 11.05], [-2.38, 6.88, 12.06], [-2.38, 4.13, 13.03], [-2.38, 6.88, 14.98], [-2.38, 4.13, 15.95], [0.0, 5.5, 16.92], [-2.38, 4.13, 18.87], [0.0, 5.5, 19.84], [-2.38, 6.88, 20.81], [0.0, 5.5, 22.76], [-2.38, 6.88, 23.73], [-2.38, 4.13, 24.73], [-2.37, 6.88, 26.65], [-2.37, 4.14, 27.66], [-0.01, 5.5, 28.54], [-7.11, 2.77, 56.54], [-5.92, 0.71, 54.78], [-1.16, 4.84, 52.7], [-7.11, 2.77, 51.0], [-5.92, 0.71, 49.26], [-4.73, 2.77, 47.19], [-7.11, 2.77, 45.43], [-5.92, 0.71, 42.36], [-1.16, 4.83, 40.6], [-7.12, 2.77, 38.53], [-5.92, 0.71, 36.79], [-4.72, 2.79, 35.08], [-7.14, 2.68, 33.03], [-5.95, 0.75, 31.18], [-7.11, -1.35, 56.54], [-5.92, -3.42, 54.78], [-1.16, 0.71, 52.7], [-7.11, -1.35, 51.0], [-5.92, -3.42, 49.26], [-4.73, -1.35, 47.19], [-7.11, -1.35, 45.43], [-5.92, -3.41, 42.36], [-1.16, 0.71, 40.6], [-7.12, -1.35, 38.53], [-5.92, -3.42, 36.79], [-4.73, -1.36, 35.04], [-7.11, -1.36, 32.97], [-5.88, -3.39, 31.19], [-3.54, 4.84, 56.54], [-2.35, 2.77, 54.78], [-4.73, 2.78, 52.7], [-3.54, 4.83, 51.0], [-2.35, 2.77, 49.26], [-1.16, 4.84, 47.19], [-3.54, 4.84, 45.43], [-2.35, 2.77, 42.36], [-4.73, 2.77, 40.6], [-3.54, 4.84, 38.53], [-2.35, 2.77, 36.79], [-1.13, 4.85, 35.05], [-3.61, 4.89, 33.03], [-2.34, 2.76, 31.18], [-3.54, 0.71, 56.54], [-2.35, -1.35, 54.78], [-4.73, -1.35, 52.7], [-3.54, 0.71, 51.0], [-2.35, -1.35, 49.26], [-1.16, 0.71, 47.19], [-3.54, 0.71, 45.43], [-2.35, -1.35, 42.36], [-4.73, -1.35, 40.6], [-3.54, 0.71, 38.53], [-2.35, -1.35, 36.79], [-1.17, 0.74, 35.04], [-3.46, 0.74, 33.01], [-2.33, -1.34, 31.22]], "largest_force_eV_per_A": 0.015}, "notes_on_the_results": {"warnings": ["Spin–orbit coupling may close or invert Mg₂Sn's gap, so its edges may be out by a few tenths of an eV.", "Spin–orbit coupling may close or invert GeSb₂Te₄'s gap, so its edges may be out by a few tenths of an eV.", "The comparison with measurements had no search of the whole zone, and took every spin–orbit shift from r²SCAN, so it doesn't test how the edges of Mg₂Sn and GeSb₂Te₄ are found here."], "why_null": "Values of valence_offset_eV, conduction_offset_eV, interface_dipole_eV and alignment that aren't known to be sound are left out."}, "run_times": ["structure search with the learned potential PET-MAD and D3 (110 atoms): 142 s on 16 vCPUs (AMD EPYC).", "r²SCAN+rVV10 potentials and edges of a bulk crystal in our DFT code, 2 runs (3 to 7 atoms): 4 to 18 s each on 16 vCPUs (AMD EPYC, Intel Xeon).", "HSE06 band edges of a bulk crystal in our DFT code, 2 runs (3 to 7 atoms): 6 to 31 s each on 16 vCPUs (AMD EPYC).", "r²SCAN+rVV10 relaxation of a slab in our DFT code, 3 runs (54 to 110 atoms): 19 to 276 s each on 16 vCPUs (AMD EPYC, Intel Xeon).", "r²SCAN+rVV10 single point of a slab in our DFT code, 3 runs (54 to 110 atoms): 41 to 426 s each on 16 vCPUs (AMD EPYC, Intel Xeon).", "HSE06 band edges of Mg₂Sn, at listed points and over the zone, in our DFT code (3 atoms): 11 s on 16 vCPUs (AMD EPYC).", "HSE06 band edges of Mg₂Sn over the zone, without and with spin–orbit coupling, each started from r²SCAN, in our DFT code (3 atoms): 63 s on 16 vCPUs (Intel Xeon).", "HSE06 band edges of GeSb₂Te₄, at listed points and over the zone, in our DFT code (7 atoms): 35 s on 16 vCPUs (Intel Xeon).", "HSE06 band edges of GeSb₂Te₄ over the zone, without and with spin–orbit coupling, each started from r²SCAN, in our DFT code (7 atoms): 131 s on 16 vCPUs (Intel Xeon)."]}